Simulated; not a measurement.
{"formula": "La10Si3Sb3", "space_group": "P-62m", "property": "a calculation that gave no result", "of": {"calculation": "magnetocrystalline anisotropy", "settings": {"functional": "r2SCAN", "self-consistent": false}}, "method": {"name": "magnetocrystalline anisotropy, for the crystal as relaxed in r²SCAN", "program": "dft"}, "notes": ["The remaining notes are on the crystal's structure and ground state.", "r²SCAN can give a metal moments that are too large, or that the real one lacks, and can choose the wrong order."], "structure": {"cell": {"a": 9.381, "c": 6.678}, "sites": [["La", "3f", 0.2634, 0, 0], ["La", "3g", 0.7365, 0, 0.5], ["La", "4h", "1/3", "2/3", 0.2388], ["Si", "3f", 0.6222, 0, 0], ["Sb", "3g", 0.3837, 0, 0.5]], "relaxed_in": "r²SCAN", "starting_structure": "a guess, made by putting other elements into another crystal's structure, and relaxing or resizing it with learned potentials"}, "ground_state": {"method": "r²SCAN", "program": "dft", "energy_above_hull_meV_per_atom": 62, "magnetic_order": "ferromagnetic"}, "notes_on_the_results": {"notes": ["The anisotropy is not settled, since the spins' response to spin–orbit coupling could not be solved."]}, "run_times": {"this_calculation": ["r²SCAN single point with force-theorem magnetic anisotropy, stopped by an error (16 atoms, 96 k-points, spin-polarised): 2.1 min on 16 vCPUs (AMD EPYC)."]}}